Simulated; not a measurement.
{"formula": "Fr3Sn2Br9", "space_group": "P-3m1", "property": "plasma frequency and Fermi velocity", "method": {"name": "r²SCAN+rVV10", "program": "The DFT code and BoltzTraP2 26.3.1", "known_error": "In our tests on 28 metals, its plasma frequencies missed the measured ones by 13% in the median and were mostly too high, most of all in the magnets Fe and FeSn, at 1.7 and 2.6 times the measured."}, "notes": ["The remaining notes are on the crystal's structure and ground state.", "Nearly all the compounds of Fr from which the hull is built are copies of like elements' compounds, so a missing competing phase is likelier than usual."], "caution": "Some of these results are doubtful; see the notes after them.", "values": {"plasma_frequency_eV": null, "rms_fermi_velocity_1e5_m_per_s": null, "resistivity_times_mean_free_path_1e-16_ohm_m2": null}, "structure": {"cell": {"a": 7.801, "c": 9.588}, "sites": [["Fr", "1a", 0, 0, 0], ["Fr", "2d", "1/3", "2/3", 0.3379], ["Sn", "2d", "1/3", "2/3", 0.8172], ["Br", "3e", 0.5, 0, 0], ["Br", "6i", 0.1688, 0.8312, 0.6677]], "relaxed_in": "r²SCAN+rVV10", "starting_structure": "a guess, made by putting other elements into another crystal's structure, with its cell estimated from like compounds, by learned potentials and a fit to DFT's volumes"}, "ground_state": {"method": "r²SCAN+rVV10", "program": "dft", "energy_above_hull_meV_per_atom": 10, "magnetic_order": "none"}, "notes_on_the_results": {"notes": ["The sums over the Fermi surface are at 300 K, without spin–orbit coupling. The plasma frequency is Drude's, unscreened. All electrons are taken to have one mean free path λ, which isn't calculated. Correlations that make electrons heavier are left out. The figures below failed a check, so they are only a guide, and aren't given as values.", "The plasma frequency is 0.52 eV in the ab plane and 0.07 along c, with a root mean square of 0.43. The root-mean-square velocity is 3.91 × 10⁵ m/s. On their own k-mesh, these sums have 0.017 states per eV and atom at the Fermi level.", "The resistivity times λ is 710 × 10⁻¹⁶ Ω m² in the ab plane and 41000 along c, with a harmonic mean of 1100. A product of over 999 isn't given as a value, since it is only rough, and the k-mesh's noise can make it far too low.", "A plasma frequency under 0.2 eV may be mostly the k-mesh's noise.", "These figures fail our check of the slopes at some points, where the interpolated ones are about 6% too steep.", "The remaining notes are on the crystal's structure and ground state.", "The ground state's bands, in r²SCAN+rVV10, touch or overlap only slightly, and that functional can close a real gap."]}, "run_times": {"this_property": ["r²SCAN+rVV10 single point with band energies, 32 runs (14 atoms, 4×4×4 k-mesh): from 9 s (bands at 24 k-points) to 7.0 min (bands at 1,420 k-points) on 16 vCPUs, summing to 1.9 h.", "BoltzTraP2, band interpolation and Boltzmann transport, 6 runs (14 atoms, 2 bands): from 2 s (60 irreducible k-points) to 49 s (2,839 irreducible k-points) on 4 vCPUs, summing to 63 s.", "BoltzTraP2, band interpolation and Boltzmann transport, 2 runs (14 atoms, 2 bands): 4.2 min (7,846 irreducible k-points) and 18 min (16,754 irreducible k-points) on 32 vCPUs.", "Together these used 42 vCPU-hours."]}}